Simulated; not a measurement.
{"formula": "La6CoCl10", "space_group": "P-1", "property": "a calculation that gave no result", "of": {"calculation": "an absorption spectrum", "settings": {"gap": "HSE06", "wavelength": 589, "thickness": 500}}, "method": {"name": "an absorption spectrum, for the crystal as relaxed in r²SCAN+rVV10", "program": "dft"}, "notes": ["The remaining notes are on the crystal's structure and ground state.", "Without a U, the gap in r²SCAN+rVV10 of a compound with moments on an open d shell can be several times too narrow.", "r²SCAN+rVV10 can choose the wrong magnetic order, or give one to a crystal that really has none."], "caution": "The crystal's structure or ground state is in some doubt; see the notes after the results.", "structure": {"cell": {"a": 7.57, "b": 8.762, "c": 9.447, "alpha": 119.22, "beta": 107.31, "gamma": 98.57}, "sites": [["La", "2i", -0.0042, 0.8358, 0.6423], ["La", "2i", 0.1248, 0.7655, 0.0417], ["La", "2i", 0.4013, 0.2588, 0.181], ["Co", "1a", 0, 0, 0], ["Cl", "2i", 0.1312, 0.8822, 0.3884], ["Cl", "2i", 0.1589, 0.5758, 0.7021], ["Cl", "2i", 0.2599, 0.4572, 0.0347], ["Cl", "2i", 0.4341, 0.3197, 0.5176], ["Cl", "2i", 0.4429, 0.0441, 0.8328]], "relaxed_in": "r²SCAN+rVV10", "starting_structure": "a guess, made by putting other elements into another crystal's structure, and relaxing or resizing it with learned potentials"}, "ground_state": {"method": "r²SCAN+rVV10", "program": "dft", "energy_above_hull_meV_per_atom": 44, "magnetic_order": "antiferromagnetic", "kind_of_order_is_decided_in_this_method": false}, "notes_on_the_results": {"notes": ["The electrons settled in another state when the spectrum was calculated.", "The remaining notes are on the crystal's structure and ground state.", "The crystal's relaxation moved far from the starting structure.", "The magnetic order is undecided, since the lowest states are too close to rank with confidence. The spins lie 7.6 Å or more apart and hardly couple, so they would be paramagnetic at all but the lowest temperatures.", "The gap depends on the order: in r²SCAN+rVV10 and on the same k-points, another state, with a net moment of 1.0 μB per formula unit, has a gap that is 0.08 eV narrower."]}, "run_times": {"this_calculation": ["r²SCAN+rVV10 single point with independent-particle optics (34 atoms, 48 k-points, 24-point k-mesh for the optics, 479 bands, k·p interpolation between the k-points, spin-polarised): 6.7 min on 16 vCPUs (Intel Xeon)."]}}